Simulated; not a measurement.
{"title": "Ordered monolayers of R–PO(OH)₂ (R = biphenyl-4-yl) on bare α-Al₂O₃(0001)", "method": "Plane-wave PAW DFT in VASP 6.6.1, at 0 K with no vibrations. rev-vdW-DF2 relaxed the structures, and r²SCAN+rVV10, optB88-vdW and BEEF-vdW are single points on those. The three vdW-DFs use VASP's recommended PAW datasets at 500 eV, and r²SCAN+rVV10 harder ones at 600 eV. The single points have real-space projectors, a dipole correction and on a metal a finer mesh of k-points than the relaxations. Smearing is Gaussian, of 0.15 eV on a metal and otherwise 0.03, and energies are extrapolated to none. At each density, rigid molecules with extended chains were packed from random starts, the learned potential PET-MAD-S with D3 relaxed and varied the best of those, and DFT relaxed the lowest few. The free molecule is the lowest of up to four conformers, with its chain extended. A second search on the potential began from the lowest arrangements of the heads and their protons that it had found with ethyl tails.", "known_errors": "This kind of calculation missed our marks against measured monolayers, each of which was compared at its measured density, or else at the one with the lowest energy per molecule. For 33 layers the change of work function was off by 0.5 to 0.6 eV (69 to 87%, by the functional), mostly too negative, which is about as poor as guessing one value. Only 8 of those were measured from a clean face, and there rev-vdW-DF2 was off by 0.4 eV (56%). The tilts of 22 were off by 23° (109%), mostly too large. The thicknesses of 13 were off by 18%, and the densities of 18 by 19%, both mostly too small. The energies are unchecked. A second, harder search of 55 random layers found a packing over 0.1 eV lower for 3 of them, by up to 0.3 eV (16%). It moved their changes of work function, which depend strongly on the packing, by about 0.14 eV (12%) on average, and by up to 1.6 eV. Finer k-points moved 16 layers' energies by at most 0.02 eV (0.3% on average). The layer is a perfect crystal with at most three molecules in its cell, on a flat face. So small a cell can space the heads unevenly, which overstates a layer's crowding. A real layer has disordered chains, domains and pinholes, and may rebuild the face, as thiolates do on Cu, Ag and Au by binding adatoms. The search started from the stated form of the head, with acidic protons free to move, so another form may be lower. No barrier to forming the layer, or to its falling apart, was calculated. The energies leave out the entropy that a gas loses on binding, and any solvent, so they don't by themselves say which density forms. ", "face": {"name": "bare α-Al₂O₃(0001)", "made": "The slab was cut from the bulk crystal, with 4 Al–O₃–Al layers, of which the lowest is held. Its back is bare and relaxed. It keeps the lattice constants of r²SCAN+rVV10, and was relaxed again in each layer's own cell."}, "molecule": {"formula": "C₁₂H₁₁O₃P", "smiles": "OP(=O)(O)c1ccc(cc1)c1ccccc1", "R": "biphenyl-4-yl"}, "equation": "R–PO(OH)₂ → RPO₃H* + H*", "notation": "* marks what is on the face, and a negative energy is downhill from the clean face and the gas. The H* is on one of the face's anions. A tilt is from the face's normal, and the thickness runs from the clean face's highest atom to each molecule's highest, both other than H, and is averaged over the cell's molecules. The change of work function is that of the vacuum level over the face, against that under the slab. It leaves out band bending.", "layers": [{"molecules_per_nm²": 5.11, "area_per_molecule_Å²": 19.6, "molecules_in_the_cell": 2, "k_points": "2×4", "energy_of_the_equation_per_molecule_eV": {"rev-vdW-DF2": -4.0, "r²SCAN+rVV10": -4.36, "optB88-vdW": -4.47, "BEEF-vdW": -3.1}, "energy_per_area_in_rev-vdW-DF2_eV_per_nm²": -20.5, "change_of_work_function_eV": {"rev-vdW-DF2": -0.26, "r²SCAN+rVV10": -0.13, "optB88-vdW": -0.25, "BEEF-vdW": -0.13}, "tilt_of_each_tail_degrees": [1, 2], "thickness_Å": 11.5, "each_molecule's_bonds_to_the_face_Å": ["O–Al 1.81, O–Al 1.84, O–Al 1.85", "O–Al 1.82, O–Al 1.84, O–Al 1.85"], "packings_relaxed_with_the_potential": 480, "DFT's_other_packings_above_it_eV_per_molecule": [0.04, 0.11], "notes_on_the_results": {"doubts": ["Protons moved as it relaxed. In each cell the molecules have given 4 to the face, where by the equation they give 2. The values are of the relaxed structure.", "One of the face's Al has moved by 2.0 Å under the layer, and the values include that change of the face."]}}, {"molecules_per_nm²": 3.41, "area_per_molecule_Å²": 29.3, "molecules_in_the_cell": 2, "k_points": "2×4", "energy_of_the_equation_per_molecule_eV": {"rev-vdW-DF2": -4.09, "r²SCAN+rVV10": -4.31, "optB88-vdW": -4.51, "BEEF-vdW": -3.64}, "energy_per_area_in_rev-vdW-DF2_eV_per_nm²": -13.9, "change_of_work_function_eV": {"rev-vdW-DF2": -1.21, "r²SCAN+rVV10": -1.16, "optB88-vdW": -1.21, "BEEF-vdW": -1.12}, "tilt_of_each_tail_degrees": [24, 44], "thickness_Å": 10.1, "each_molecule's_bonds_to_the_face_Å": ["O–Al 1.84, O–Al 1.90, O–Al 1.94", "O–Al 1.84, O–Al 1.97"], "packings_relaxed_with_the_potential": 480, "DFT's_other_packings_above_it_eV_per_molecule": [0.0, 0.01, 0.13, 0.14], "notes_on_the_results": {"doubts": ["Protons moved as it relaxed. In each cell the molecules have given 3 to the face, where by the equation they give 2. The values are of the relaxed structure.", "One of the face's Al has moved by 0.8 Å under the layer, and the values include that change of the face."]}}, {"molecules_per_nm²": 2.56, "area_per_molecule_Å²": 39.1, "molecules_in_the_cell": 1, "k_points": "2×4", "energy_of_the_equation_per_molecule_eV": {"rev-vdW-DF2": -4.74, "r²SCAN+rVV10": -5.05, "optB88-vdW": -5.05, "BEEF-vdW": -4.37}, "energy_per_area_in_rev-vdW-DF2_eV_per_nm²": -12.1, "change_of_work_function_eV": {"rev-vdW-DF2": -0.65, "r²SCAN+rVV10": -0.58, "optB88-vdW": -0.65, "BEEF-vdW": -0.55}, "tilt_of_each_tail_degrees": [15], "thickness_Å": 11.4, "each_molecule's_bonds_to_the_face_Å": ["O–Al 1.79, O–Al 1.82, O–Al 1.85"], "packings_relaxed_with_the_potential": 240, "DFT's_other_packings_above_it_eV_per_molecule": [0.01], "notes_on_the_results": {"doubts": ["Protons moved as it relaxed. In each cell the molecules have given 2 to the face, where by the equation they give 1. The values are of the relaxed structure.", "One of the face's Al has moved by 2.0 Å under the layer, and the values include that change of the face."]}}], "between_the_densities": {"molecules_per_nm²_with_the_lowest_energy_per_molecule": {"rev-vdW-DF2": 2.56, "r²SCAN+rVV10": 2.56, "optB88-vdW": 2.56, "BEEF-vdW": 2.56}, "one_density_is_within_0.05_eV_of_the_lowest_in_every_method": true, "energy_of_each_added_molecule_eV": {"from 2.56 to 3.41 per nm²": {"rev-vdW-DF2": -2.1, "r²SCAN+rVV10": -2.1, "optB88-vdW": -2.9, "BEEF-vdW": -1.4}, "from 3.41 to 5.11 per nm²": {"rev-vdW-DF2": -3.8, "r²SCAN+rVV10": -4.5, "optB88-vdW": -4.4, "BEEF-vdW": -2.0}}, "note": "An added molecule's energy is a small difference between two layers, which magnifies their errors several times."}, "structure_of_one_layer": {"molecules_per_nm²": 5.11, "cell_Å": [[2.695, 7.779, 0.0], [-4.491, 1.556, 0.0], [0.0, 0.0, 36.0]], "atoms_Å": ["Al -4.49 1.56 1.00 held", "O -1.57 0.59 1.14 held", "O -0.62 3.01 1.14 held", "O -3.19 2.62 1.14 held", "Al -3.59 4.15 2.00 held", "Al -1.80 2.07 2.30", "O 0.62 4.04 3.30", "O -0.22 1.62 3.29", "O -2.19 3.67 3.31", "Al 0.01 0.00 4.18", "Al 0.90 2.58 4.64", "O -0.61 3.21 5.51", "O -3.41 2.50 5.50", "O 1.30 8.26 5.51", "Al -1.81 2.09 6.39", "Al -0.06 -0.08 6.80", "O -2.06 3.47 7.63", "O -2.92 1.20 7.68", "O -0.28 1.45 7.78", "Al 1.53 1.18 9.05", "Al -0.90 4.67 1.00 held", "O -2.47 5.26 1.14 held", "O -1.52 7.68 1.14 held", "O 0.40 5.74 1.14 held", "Al 0.00 7.26 2.00 held", "Al -2.69 6.74 2.30", "O -0.28 8.71 3.30", "O -1.12 6.29 3.29", "O 1.40 6.78 3.31", "Al -0.89 4.67 4.18", "Al 0.00 7.25 4.64", "O -1.51 7.87 5.50", "O 0.18 5.61 5.49", "O -2.29 5.15 5.51", "Al 1.78 5.20 6.39", "Al -0.96 4.59 6.80", "O 1.54 6.57 7.63", "O 0.68 4.30 7.68", "O -1.17 6.11 7.79", "Al 0.62 5.85 9.04", "O -0.45 4.74 10.07", "P -0.27 3.28 10.49", "O -1.47 2.39 10.07", "O 1.02 2.69 9.91", "C -0.18 3.24 12.29", "C 0.50 2.21 12.95", "C 0.55 2.20 14.35", "C -0.09 3.19 15.10", "C -0.77 4.21 14.42", "C -0.81 4.24 13.03", "C -0.05 3.18 16.59", "C 1.11 3.57 17.28", "C 1.13 3.59 18.68", "C 0.00 3.21 19.40", "C -1.15 2.81 18.72", "C -1.18 2.80 17.33", "H -0.83 1.39 8.61", "H 1.01 1.43 12.38", "H 1.10 1.40 14.85", "H -1.28 5.00 14.99", "H -1.34 5.05 12.52", "H 2.00 3.87 16.73", "H 2.04 3.90 19.19", "H 0.02 3.22 20.50", "H -2.04 2.51 19.27", "H -2.09 2.50 16.81", "O 0.46 0.08 10.08", "P 0.61 -1.40 10.49", "O -0.59 -2.27 10.07", "O 1.92 -1.96 9.90", "C 0.71 -1.47 12.28", "C -0.41 -1.86 13.03", "C -0.35 -1.86 14.42", "C 0.82 -1.47 15.10", "C 1.93 -1.09 14.34", "C 1.88 -1.08 12.94", "C 0.86 -1.47 16.59", "C 1.53 -2.48 17.29", "C 1.55 -2.48 18.69", "C 0.91 -1.47 19.40", "C 0.24 -0.46 18.71", "C 0.21 -0.46 17.31", "H 0.07 -3.29 8.61", "H -1.32 -2.17 12.52", "H -1.23 -2.16 14.99", "H 2.86 -0.79 14.84", "H 2.76 -0.77 12.36", "H 2.04 -3.28 16.75", "H 2.08 -3.28 19.21", "H 0.93 -1.46 20.49", "H -0.27 0.34 19.24", "H -0.33 0.33 16.78", "H -2.73 0.27 7.95", "H 0.87 3.37 7.93"]}, "run_times": ["rev-vdW-DF2 relaxation of a molecule in VASP, with the learned potential PET-MAD-S choosing the steps, 3 runs (27 atoms): 525 to 1,001 s each on 32 vCPUs (AMD EPYC).", "single points of a molecule in VASP, in rev-vdW-DF2, optB88-vdW, BEEF-vdW (27 atoms): 571 s on 32 vCPUs (AMD EPYC).", "single points of a molecule in VASP, in r²SCAN+rVV10 (27 atoms): 366 s on 32 vCPUs (AMD EPYC).", "search over packings with the learned potential PET-MAD-S and D3, 54 runs (66 to 114 atoms): 572 to 2,194 s each on 32 vCPUs (AMD EPYC, Intel Xeon).", "rev-vdW-DF2 relaxation in VASP, with the learned potential PET-MAD-S choosing the steps, 12 runs (60 to 114 atoms): 678 to 1,692 s each on 32 vCPUs (AMD EPYC, Intel Xeon).", "rev-vdW-DF2 relaxation in VASP, with the learned potential PET-MAD-S choosing the steps, 3 runs (40 atoms): 497 to 1,942 s each on 16 vCPUs (AMD EPYC, Intel Xeon).", "single points in VASP, in rev-vdW-DF2, optB88-vdW, BEEF-vdW, 4 runs (60 to 114 atoms): 682 to 1,132 s each on 32 vCPUs (AMD EPYC, Intel Xeon).", "single points in VASP, in r²SCAN+rVV10, 5 runs (40 to 114 atoms): 534 to 1,232 s each on 32 vCPUs (AMD EPYC, Intel Xeon).", "single points in VASP, in rev-vdW-DF2, with spin, 3 runs (67 to 114 atoms): 470 to 840 s each on 32 vCPUs (AMD EPYC).", "single points in VASP, in rev-vdW-DF2, optB88-vdW, BEEF-vdW (40 atoms): 741 s on 16 vCPUs (AMD EPYC).", "search over packings with the learned potential PET-MAD-S and D3, 27 runs (53 to 67 atoms): 183 to 507 s each on 16 vCPUs (AMD EPYC, Intel Xeon)."]}